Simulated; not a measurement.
{"material": "Pm-3m YB₆(111) on Pnma GeS(100)", "family": "metals on semiconductors and insulators", "design": {"substrate": "GeS", "film": "YB6", "fit": 1}, "method": "One abrupt interface between two stoichiometric slabs in vacuum, at 0 K, with the film strained to the substrate. Indices are on the axes of each space group's standard setting. Each crystal was relaxed beforehand in r²SCAN+rVV10 in VASP. The learned potential PET-MAD ranked its faces and endings, and with D3 chose the arrangement, and but for magnetic metals and some other magnets set the film's thinning and inner displacements and each slab's far face, which DFT holds as they are. r²SCAN+rVV10 in our DFT code (PAW, 480 eV, dipole correction) relaxed up to 6 Å on each side of the interface, and the same atoms of each slab alone, for up to three pairs of endings. The values are those of the pair with the highest work of separation less the cost of its two cuts, which is the potential's less what the bare slabs gain in DFT. Band edges are those of the unstrained bulk crystals in HSE06, plus any spin–orbit shift from r²SCAN in VASP, lined up by the atoms' potentials in each slab's middle, and followed to the interface along any field there.", "check_against_measurements": {"summary": "The barriers were compared with published measurements on 249 pairs, whatever face was measured and with a pair's two barriers related by its measured gap, and were 0.45 eV off for electrons and 0.53 for holes (root mean square), with the largest misses on wide gaps. Their differences between two substrates under one metal beat predicting none, though for electrons only narrowly without the gaps of over 5 eV, but those between two metals on one substrate didn't: they were 0.44 eV off against 0.38, though 70% of those measured at 0.2 eV or more had the right sign. The works were compared with those of 62 pairs, mostly from liquid drops on ceramics or glass and then raised by 28% (the median by which the solid metals' calculated surface energies exceed their liquids' measured surface tensions), and were 0.76 J/m² too high on average, most of all on nitrides, SiC and diamond, and their differences were worse than predicting none (1.04 against 0.54 J/m²). The dipole is unchecked. Where two metals' barriers were calculated to differ by 0.65 eV or more, the measured difference was typically a third of that, so a ranking of metals is the calculation's, and may not hold in real contacts. The 25 electron barriers that were calculated at 0.6 eV or less, with 1.5 eV or more for holes, were 0.5 eV too low on average. About a fifth of the library was added after this comparison: most of its magnets, ordered alloys and semimetals, every crystal of over 24 atoms, and those with Pr, Nd or a noble gas. Eleven electron barriers with those metals, seven of them Cr's, were then 0.77 eV off, or 0.43 without Cr on BN, which was 2.2 eV too low. Three more were stopped unfinished.", "properties": {"electron barrier": {"bar": "missed, with an error in a change of substrate of 0.63 eV, against a bar of 0.40 and 1.31 for predicting no change", "least_change_taken_as_resolved": "0.65 eV"}, "hole barrier": {"bar": "missed, with an error in a change of substrate of 0.80 eV, against a bar of 0.40 and 1.71 for predicting no change", "least_change_taken_as_resolved": "0.8 eV"}}, "failed": {"a barrier's change between two metals on one substrate": "an error of 0.44 eV, against a bar of 0.40 and 0.38 for predicting no change", "work of separation": "an error in a change of 1.04 J/m², against a bar of 0.45 and 0.54 for predicting no change"}}, "known_limit": "Against measurements of liquid metals on crystals with a gap, this method's works of separation did worse than predicting no change. They are those of ideal, clean faces, and can be many times the measured ones, above all on diamond, SiC and nitrides.", "warnings": ["Nothing tests how far the two crystals would react in time, or whether this interface could be grown. Other faces, endings or oxygen contents can give very different values."], "substrate": {"formula": "GeS", "space_group": "Pnma", "lattice_lengths_A": [10.519, 3.602, 4.409], "face": "(100)", "cells_in_the_ending": 1, "outer_planes_before_relaxing": "GeS, GeS at 2.5 Å", "on_the_relaxed_bare_face": "each element's outermost atom lies at a depth of 0.0 Å for Ge and 0.3 Å for S", "hse06_gap_eV": 1.69, "r2scan_rvv10_gap_without_spin_orbit_coupling_eV": 1.3, "spin_orbit_coupling_included": true, "bare_ionisation_energy_eV": 5.16, "bare_electron_affinity_eV": 3.47}, "film": {"formula": "YB6", "space_group": "Pm-3m", "lattice_lengths_A": [4.086, 4.086, 4.086], "face": "(111)", "cells_in_the_ending": 1, "outer_planes_before_relaxing": "B₃, Y at 0.5 Å, B₃ at 0.9 Å, B₃ at 2.4 Å", "on_the_relaxed_bare_face": "each element's outermost atom lies at a depth of 0.0 Å for B and 0.6 Å for Y", "note": "The lattice lengths are the unstrained crystal's, and the bare levels the strained film's.", "bare_work_function_eV": 4.27}, "fit": "4 cells of YB₆(111) on 7 of GeS(100), with [1-21] along [012], in 111.2 Å² and 280 atoms; the film is strained by +1.0% and −4.8% in the plane and +2.6% along its normal", "values": {"electron_barrier_eV": 0.74, "hole_barrier_eV": 0.95, "work_of_separation_J_per_m2": 0.54, "shortest_distance_across_A": 2.14, "interface_dipole_eV": 0.06}, "standard_errors": {}, "definitions": {"electron_barrier_eV": "The substrate's conduction edge less the Fermi level.", "hole_barrier_eV": "The Fermi level less the substrate's valence edge.", "work_of_separation_J_per_m2": "The energy to part the interface into two relaxed slabs, with the film still strained.", "shortest_distance_across_A": "The shortest distance between an atom of the substrate and one of the film.", "interface_dipole_eV": "How far joining raises the film's levels against the substrate's, from where a common vacuum level puts them."}, "search": ["the learned potential PET-MAD, with D3's dispersion, relaxed 32 placings, and has a work of separation of 0.49 J/m² for this one", "GeS ends, before relaxing and in one cell of its face, in GeS, GeS at 2.5 Å", "YB₆ ends, before relaxing and in one cell of its face, in B₃, Y at 0.5 Å, B₃ at 0.9 Å, B₃ at 2.4 Å"], "other_endings": [], "bonding": "shortest distance across 2.14 Å (B–Ge, the film's atom first); contacts within 1.17 times their covalent radii and 0.7 Å of both atoms' shortest: B–Ge 2.7 per nm² at 2.14–2.35 Å, Y–S 2.7 per nm² at 2.94–3.07 Å, Y–Ge 2.7 per nm² at 3.19–3.51 Å", "structure": {"cell_A": [[3.602, 8.819, 0.0], [-10.806, 4.409, 0.0], [0.0, 0.0, 50.4]], "symbols": "Ge S S Ge Ge S S Ge Ge S S Ge Ge S S Ge Ge S S Ge Ge S S Ge Ge S S Ge Ge S S Ge Ge S S Ge Ge S S Ge Ge S S Ge Ge S S Ge Ge S S Ge Ge S S Ge Ge S S Ge Ge S S Ge Ge S S Ge Ge S S Ge Ge S S Ge Ge S S Ge Ge S S Ge Ge S S Ge Ge S S Ge Ge S S Ge Ge S S Ge Ge S S Ge Ge S S Ge Ge S S Ge Ge S S Ge Ge S S Ge Ge S S Ge Ge S S Ge Ge S S Ge Ge S S Ge Ge S S Ge B B B Y B B B B B B Y B B B B B B Y B B B B B B Y B B B B B B Y B B B B B B Y B B B B B B Y B B B B B B Y B B B B B B Y B B B B B B Y B B B B B B Y B B B B B B Y B B B B B B Y B B B B B B Y B B B B B B Y B B B B B B Y B B B B B B Y B B B B B B Y B B B B B B Y B B B B B B Y B B B", "substrate_atoms": 140, "positions_from_the_learned_potential_A": [[-4.5, 7.06, 6.86], [-6.3, 8.66, 7.17], [-4.5, 6.47, 9.2], [-6.3, 4.87, 9.5], [-4.5, 8.24, 12.22], [-6.3, 6.64, 12.52], [-4.5, 4.44, 14.59], [-6.3, 6.03, 14.88], [-4.5, 7.19, 17.48], [-6.3, 8.79, 17.78], [-4.5, 6.58, 19.85], [-6.3, 4.99, 20.14], [-4.5, 8.24, 22.74], [-6.3, 6.64, 23.04], [-4.5, 4.44, 25.11], [-6.3, 6.03, 25.4], [-4.48, 7.09, 28.39], [-6.28, 8.66, 28.81], [-4.4, 6.24, 30.83], [-6.21, 4.7, 30.97], [-4.5, 11.46, 6.86], [-9.9, 4.25, 7.17], [-4.5, 10.87, 9.2], [-6.3, 9.28, 9.5], [-8.1, 3.83, 12.22], [-6.3, 11.05, 12.52], [-4.5, 8.85, 14.59], [-6.3, 10.44, 14.88], [-4.5, 11.6, 17.48], [-9.91, 4.38, 17.78], [-4.5, 10.99, 19.85], [-6.3, 9.4, 20.14], [-8.1, 3.83, 22.74], [-6.3, 11.05, 23.04], [-4.5, 8.85, 25.11], [-6.3, 10.44, 25.4], [-4.51, 11.56, 28.1], [-9.85, 4.32, 28.21], [-4.59, 11.04, 30.81], [-6.48, 9.7, 30.92], [-0.9, 7.06, 6.86], [-2.7, 8.66, 7.17], [-0.9, 6.47, 9.2], [-2.7, 4.87, 9.5], [-0.9, 8.24, 12.22], [-2.7, 6.64, 12.52], [-0.9, 4.44, 14.59], [-2.7, 6.03, 14.88], [-0.9, 7.19, 17.48], [-2.7, 8.79, 17.78], [-0.9, 6.58, 19.85], [-2.7, 4.99, 20.14], [-0.9, 8.24, 22.74], [-2.7, 6.64, 23.04], [-0.9, 4.44, 25.11], [-2.7, 6.03, 25.4], [-0.94, 7.12, 28.0], [-2.75, 8.66, 28.57], [-0.88, 6.42, 30.29], [-2.5, 4.64, 30.77], [-4.5, 2.65, 6.86], [-6.3, 4.25, 7.17], [-4.5, 2.06, 9.2], [-2.7, 9.28, 9.5], [-4.5, 3.83, 12.22], [-2.7, 11.05, 12.52], [-0.9, 8.85, 14.59], [-2.7, 10.44, 14.88], [-4.5, 2.78, 17.48], [-6.3, 4.38, 17.78], [-4.5, 2.17, 19.85], [-2.7, 9.4, 20.14], [-4.5, 3.83, 22.74], [-2.7, 11.05, 23.04], [-0.9, 8.85, 25.11], [-2.7, 10.44, 25.4], [-4.48, 2.7, 27.95], [-6.29, 4.25, 28.53], [-4.46, 2.14, 30.28], [-2.6, 9.44, 31.0], [-8.11, 7.06, 6.86], [0.9, 4.25, 7.17], [-8.1, 6.47, 9.2], [-9.9, 4.87, 9.5], [-8.1, 8.24, 12.22], [0.9, 2.24, 12.52], [-8.1, 4.44, 14.59], [-9.91, 6.03, 14.88], [-8.1, 7.19, 17.48], [0.9, 4.38, 17.78], [-8.1, 6.58, 19.85], [-9.91, 4.99, 20.14], [-8.1, 8.24, 22.74], [0.9, 2.24, 23.04], [-8.1, 4.44, 25.11], [-9.91, 6.03, 25.4], [-8.01, 6.96, 28.4], [1.01, 4.17, 28.47], [-8.07, 6.28, 30.79], [-9.99, 4.68, 30.82], [2.7, 7.06, 6.86], [0.9, 8.66, 7.17], [-8.1, 10.87, 9.2], [0.9, 4.87, 9.5], [2.7, 8.24, 12.22], [0.9, 6.64, 12.52], [-8.1, 8.85, 14.59], [0.9, 6.03, 14.88], [2.7, 7.19, 17.48], [0.9, 8.79, 17.78], [-8.1, 10.99, 19.85], [0.9, 4.99, 20.14], [2.7, 8.24, 22.74], [0.9, 6.64, 23.04], [-8.1, 8.85, 25.11], [0.9, 6.03, 25.4], [2.72, 7.18, 27.98], [0.88, 8.73, 28.42], [2.59, 6.71, 30.43], [0.92, 4.96, 30.77], [-0.9, 2.65, 6.86], [-2.7, 4.25, 7.17], [-0.9, 2.06, 9.2], [0.9, 9.28, 9.5], [-0.9, 3.83, 12.22], [-2.7, 2.24, 12.52], [2.7, 8.85, 14.59], [-2.7, 1.63, 14.88], [-0.9, 2.78, 17.48], [-2.7, 4.38, 17.78], [-0.9, 2.17, 19.85], [0.9, 9.4, 20.14], [-0.9, 3.83, 22.74], [-2.7, 2.24, 23.04], [2.7, 8.85, 25.11], [-2.7, 1.63, 25.4], [-0.84, 2.64, 28.06], [-2.68, 4.26, 28.34], [-0.89, 2.04, 30.44], [0.88, 9.4, 30.73], [1.04, 8.02, 43.54], [-9.09, 8.49, 43.53], [-5.84, 10.82, 43.54], [-6.1, 8.11, 42.92], [2.0, 7.01, 42.76], [-8.58, 9.74, 42.73], [-7.24, 10.77, 42.76], [-7.59, 9.89, 41.29], [-7.83, 11.57, 41.3], [1.62, 6.13, 41.29], [-4.88, 11.07, 40.83], [-6.71, 8.93, 40.32], [-6.46, 7.22, 40.3], [-5.08, 8.26, 40.32], [-5.45, 7.37, 38.9], [-5.7, 9.06, 38.92], [-7.07, 8.03, 38.89], [-8.16, 10.75, 38.43], [-4.58, 6.41, 37.93], [-5.24, 10.23, 37.93], [-8.38, 7.95, 37.94], [1.21, 8.11, 36.52], [-8.96, 8.72, 36.5], [-5.84, 10.99, 36.49], [-5.91, 8.15, 36.08], [2.09, 7.12, 35.55], [-8.44, 9.84, 35.46], [-7.1, 10.88, 35.47], [-7.51, 10.05, 33.95], [-7.77, 11.72, 34.07], [1.69, 6.25, 34.07], [-4.74, 11.13, 33.75], [-6.61, 9.11, 32.9], [-6.4, 7.55, 33.42], [-5.15, 8.47, 33.43], [-4.36, 10.23, 43.54], [-3.69, 6.29, 43.53], [-0.44, 8.62, 43.54], [-0.69, 5.9, 42.92], [-3.41, 9.21, 42.76], [-3.18, 7.54, 42.73], [-1.83, 8.57, 42.76], [-2.18, 7.68, 41.29], [-2.43, 9.36, 41.3], [-3.78, 8.34, 41.29], [0.52, 8.86, 40.83], [-1.31, 6.72, 40.32], [-1.05, 5.01, 40.3], [0.32, 6.06, 40.32], [-0.05, 5.16, 38.9], [-0.3, 6.86, 38.92], [-1.66, 5.82, 38.89], [-2.76, 8.55, 38.43], [0.82, 4.21, 37.91], [0.18, 8.01, 37.91], [-2.97, 5.75, 37.95], [-4.22, 10.35, 36.56], [-3.56, 6.55, 36.53], [-0.42, 8.8, 36.5], [-0.61, 5.96, 36.01], [-3.33, 9.4, 35.62], [-3.07, 7.73, 35.54], [-1.73, 8.77, 35.55], [-2.14, 7.98, 34.07], [-2.41, 9.65, 34.17], [-3.74, 8.57, 34.15], [0.76, 8.86, 33.84], [-1.17, 6.95, 33.32], [-1.08, 5.37, 33.35], [0.26, 6.26, 33.35], [-3.46, 4.71, 43.54], [0.81, 9.59, 43.53], [0.46, 3.1, 43.54], [-10.6, 4.8, 42.92], [-2.5, 3.7, 42.76], [-2.27, 2.03, 42.73], [-0.93, 3.05, 42.76], [-1.28, 2.17, 41.29], [-1.53, 3.85, 41.3], [-2.88, 2.82, 41.29], [-9.38, 7.76, 40.83], [-0.41, 1.21, 40.32], [-7.36, 12.73, 40.3], [-9.58, 4.96, 40.32], [-9.96, 4.06, 38.9], [-10.2, 5.76, 38.92], [2.84, 9.13, 38.89], [-1.86, 3.04, 38.43], [-5.5, 11.92, 37.92], [-9.75, 6.92, 37.92], [1.55, 9.04, 37.93], [-3.32, 4.85, 36.53], [0.95, 9.83, 36.52], [0.45, 3.28, 36.48], [-10.44, 4.83, 36.01], [-2.48, 3.88, 35.57], [-2.23, 2.2, 35.51], [-0.88, 3.23, 35.52], [-1.3, 2.41, 34.04], [-1.54, 4.07, 34.13], [-2.9, 3.03, 34.1], [-9.16, 7.79, 33.75], [-0.31, 1.39, 33.31], [3.48, 8.63, 33.32], [-9.65, 5.18, 33.38], [-8.86, 6.92, 43.54], [-4.59, 11.8, 43.53], [-4.94, 5.31, 43.54], [-5.2, 2.59, 42.92], [-7.91, 5.91, 42.76], [-7.68, 4.23, 42.73], [-6.33, 5.26, 42.76], [-6.68, 4.38, 41.29], [-6.93, 6.06, 41.3], [-8.28, 5.03, 41.29], [-3.98, 5.56, 40.83], [-5.81, 3.41, 40.32], [-1.95, 10.52, 40.3], [-4.18, 2.75, 40.32], [-4.55, 1.86, 38.9], [-4.8, 3.55, 38.92], [-2.56, 11.33, 38.89], [-7.26, 5.24, 38.43], [-0.06, 9.7, 37.93], [-4.33, 4.72, 37.93], [-3.88, 11.27, 37.96], [-8.74, 7.01, 36.55], [-4.47, 12.04, 36.53], [-4.93, 5.5, 36.51], [-5.06, 2.7, 35.98], [-7.84, 6.04, 35.62], [-7.58, 4.36, 35.51], [-6.24, 5.39, 35.54], [-6.64, 4.6, 34.04], [-6.9, 6.28, 34.19], [-8.23, 5.2, 34.13], [-4.0, 5.79, 33.74], [-5.77, 3.72, 32.95], [-2.0, 10.94, 33.3], [-4.31, 3.05, 33.32]], "relaxed_positions_A": [[-4.5, 7.06, 6.86], [-6.3, 8.66, 7.17], [-4.5, 6.47, 9.2], [-6.3, 4.87, 9.5], [-4.5, 8.24, 12.22], [-6.3, 6.64, 12.52], [-4.5, 4.44, 14.59], [-6.3, 6.03, 14.88], [-4.5, 7.19, 17.48], [-6.3, 8.79, 17.78], [-4.5, 6.58, 19.85], [-6.3, 4.99, 20.14], [-4.5, 8.24, 22.74], [-6.3, 6.64, 23.04], [-4.5, 4.44, 25.11], [-6.3, 6.03, 25.4], [-4.43, 7.19, 28.24], [-6.27, 8.75, 28.64], [-4.38, 6.31, 30.76], [-6.11, 4.7, 30.89], [-4.5, 11.46, 6.86], [-9.9, 4.25, 7.17], [-4.5, 10.87, 9.2], [-6.3, 9.28, 9.5], [-8.1, 3.83, 12.22], [-6.3, 11.05, 12.52], [-4.5, 8.85, 14.59], [-6.3, 10.44, 14.88], [-4.5, 11.6, 17.48], [-9.91, 4.38, 17.78], [-4.5, 10.99, 19.85], [-6.3, 9.4, 20.14], [-8.1, 3.83, 22.74], [-6.3, 11.05, 23.04], [-4.5, 8.85, 25.11], [-6.3, 10.44, 25.4], [-4.5, 11.62, 28.12], [-9.86, 4.43, 28.15], [-4.63, 11.14, 30.72], [-6.49, 9.72, 30.82], [-0.9, 7.06, 6.86], [-2.7, 8.66, 7.17], [-0.9, 6.47, 9.2], [-2.7, 4.87, 9.5], [-0.9, 8.24, 12.22], [-2.7, 6.64, 12.52], [-0.9, 4.44, 14.59], [-2.7, 6.03, 14.88], [-0.9, 7.19, 17.48], [-2.7, 8.79, 17.78], [-0.9, 6.58, 19.85], [-2.7, 4.99, 20.14], [-0.9, 8.24, 22.74], [-2.7, 6.64, 23.04], [-0.9, 4.44, 25.11], [-2.7, 6.03, 25.4], [-0.94, 7.25, 27.89], [-2.72, 8.72, 28.41], [-0.86, 6.57, 30.2], [-2.46, 4.8, 30.71], [-4.5, 2.65, 6.86], [-6.3, 4.25, 7.17], [-4.5, 2.06, 9.2], [-2.7, 9.28, 9.5], [-4.5, 3.83, 12.22], [-2.7, 11.05, 12.52], [-0.9, 8.85, 14.59], [-2.7, 10.44, 14.88], [-4.5, 2.78, 17.48], [-6.3, 4.38, 17.78], [-4.5, 2.17, 19.85], [-2.7, 9.4, 20.14], [-4.5, 3.83, 22.74], [-2.7, 11.05, 23.04], [-0.9, 8.85, 25.11], [-2.7, 10.44, 25.4], [-4.52, 2.83, 27.91], [-6.32, 4.37, 28.39], [-4.48, 2.38, 30.26], [-2.57, 9.73, 31.35], [-8.11, 7.06, 6.86], [0.9, 4.25, 7.17], [-8.1, 6.47, 9.2], [-9.9, 4.87, 9.5], [-8.1, 8.24, 12.22], [0.9, 2.24, 12.52], [-8.1, 4.44, 14.59], [-9.91, 6.03, 14.88], [-8.1, 7.19, 17.48], [0.9, 4.38, 17.78], [-8.1, 6.58, 19.85], [-9.91, 4.99, 20.14], [-8.1, 8.24, 22.74], [0.9, 2.24, 23.04], [-8.1, 4.44, 25.11], [-9.91, 6.03, 25.4], [-8.02, 7.1, 28.34], [1.01, 4.32, 28.39], [-8.07, 6.46, 30.73], [-9.91, 4.85, 30.66], [2.7, 7.06, 6.86], [0.9, 8.66, 7.17], [-8.1, 10.87, 9.2], [0.9, 4.87, 9.5], [2.7, 8.24, 12.22], [0.9, 6.64, 12.52], [-8.1, 8.85, 14.59], [0.9, 6.03, 14.88], [2.7, 7.19, 17.48], [0.9, 8.79, 17.78], [-8.1, 10.99, 19.85], [0.9, 4.99, 20.14], [2.7, 8.24, 22.74], [0.9, 6.64, 23.04], [-8.1, 8.85, 25.11], [0.9, 6.03, 25.4], [2.68, 7.33, 27.97], [0.86, 8.9, 28.35], [2.61, 6.86, 30.4], [0.93, 5.15, 30.65], [-0.9, 2.65, 6.86], [-2.7, 4.25, 7.17], [-0.9, 2.06, 9.2], [0.9, 9.28, 9.5], [-0.9, 3.83, 12.22], [-2.7, 2.24, 12.52], [2.7, 8.85, 14.59], [-2.7, 1.63, 14.88], [-0.9, 2.78, 17.48], [-2.7, 4.38, 17.78], [-0.9, 2.17, 19.85], [0.9, 9.4, 20.14], [-0.9, 3.83, 22.74], [-2.7, 2.24, 23.04], [2.7, 8.85, 25.11], [-2.7, 1.63, 25.4], [-0.84, 2.77, 28.02], [-2.65, 4.38, 28.27], [-0.88, 2.17, 30.39], [0.84, 9.59, 30.65], [0.99, 8.01, 43.61], [-9.14, 8.48, 43.6], [-5.89, 10.81, 43.6], [-6.15, 8.09, 42.99], [1.94, 7.0, 42.82], [-8.63, 9.73, 42.79], [-7.29, 10.76, 42.82], [-7.64, 9.88, 41.35], [-7.88, 11.56, 41.37], [1.57, 6.12, 41.35], [-4.93, 11.06, 40.89], [-6.76, 8.91, 40.39], [-6.51, 7.2, 40.36], [-5.13, 8.25, 40.39], [-5.51, 7.36, 38.96], [-5.75, 9.05, 38.99], [-7.12, 8.01, 38.96], [-8.22, 10.74, 38.49], [-4.62, 6.41, 37.96], [-5.3, 10.21, 37.96], [-8.42, 7.94, 37.97], [1.15, 8.09, 36.54], [-9.01, 8.71, 36.52], [-5.89, 10.99, 36.51], [-6.06, 8.21, 35.99], [2.02, 7.11, 35.53], [-8.5, 9.8, 35.42], [-7.15, 10.87, 35.46], [-7.55, 10.06, 33.93], [-7.82, 11.74, 34.09], [1.63, 6.26, 34.04], [-4.86, 11.23, 33.69], [-6.63, 9.13, 32.87], [-6.4, 7.54, 33.3], [-5.15, 8.5, 33.32], [-4.41, 10.21, 43.61], [-3.74, 6.28, 43.6], [-0.49, 8.6, 43.6], [-0.75, 5.89, 42.99], [-3.46, 9.2, 42.82], [-3.23, 7.53, 42.79], [-1.88, 8.55, 42.82], [-2.23, 7.67, 41.35], [-2.48, 9.35, 41.37], [-3.83, 8.32, 41.35], [0.47, 8.85, 40.89], [-1.36, 6.71, 40.39], [-1.11, 5.0, 40.36], [0.27, 6.05, 40.39], [-0.1, 5.15, 38.96], [-0.35, 6.85, 38.99], [-1.72, 5.81, 38.96], [-2.81, 8.54, 38.49], [0.77, 4.21, 37.95], [0.13, 7.99, 37.95], [-3.01, 5.73, 37.97], [-4.27, 10.34, 36.58], [-3.6, 6.55, 36.54], [-0.46, 8.79, 36.53], [-0.68, 5.99, 35.93], [-3.39, 9.4, 35.61], [-3.11, 7.71, 35.51], [-1.76, 8.77, 35.54], [-2.15, 7.98, 34.04], [-2.42, 9.68, 34.2], [-3.76, 8.58, 34.12], [0.68, 8.88, 33.76], [-1.2, 6.97, 33.2], [-1.16, 5.36, 33.25], [0.22, 6.23, 33.26], [-3.51, 4.7, 43.61], [0.76, 9.58, 43.6], [0.41, 3.09, 43.6], [-10.65, 4.79, 42.99], [-2.56, 3.69, 42.82], [-2.33, 2.02, 42.79], [-0.98, 3.04, 42.82], [-1.33, 2.16, 41.35], [-1.58, 3.84, 41.37], [-2.93, 2.81, 41.35], [-9.44, 7.75, 40.89], [-0.46, 1.2, 40.39], [-7.41, 12.72, 40.36], [-9.64, 4.94, 40.39], [-10.01, 4.05, 38.96], [-10.26, 5.74, 38.99], [2.79, 9.12, 38.96], [-1.91, 3.02, 38.49], [-5.54, 11.92, 37.95], [-9.81, 6.91, 37.96], [1.51, 9.03, 37.96], [-3.39, 4.82, 36.54], [0.92, 9.82, 36.53], [0.4, 3.29, 36.52], [-10.55, 4.92, 35.94], [-2.54, 3.86, 35.54], [-2.26, 2.16, 35.47], [-0.9, 3.23, 35.5], [-1.29, 2.4, 34.01], [-1.59, 4.08, 34.1], [-2.93, 3.0, 34.06], [-9.15, 7.85, 33.24], [-0.35, 1.37, 33.19], [3.44, 8.61, 33.25], [-9.67, 5.15, 33.24], [-8.92, 6.91, 43.61], [-4.64, 11.79, 43.6], [-4.99, 5.3, 43.6], [-5.25, 2.58, 42.99], [-7.96, 5.89, 42.82], [-7.73, 4.22, 42.79], [-6.39, 5.25, 42.82], [-6.74, 4.36, 41.35], [-6.98, 6.04, 41.37], [-8.34, 5.02, 41.35], [-4.03, 5.55, 40.89], [-5.86, 3.4, 40.39], [-2.01, 10.51, 40.36], [-4.23, 2.74, 40.39], [-4.61, 1.85, 38.96], [-4.85, 3.54, 38.99], [-2.62, 11.32, 38.96], [-7.32, 5.23, 38.49], [-0.1, 9.7, 37.96], [-4.39, 4.7, 37.95], [-3.93, 11.27, 37.98], [-8.8, 7.01, 36.57], [-4.52, 12.05, 36.54], [-4.99, 5.51, 36.52], [-5.2, 2.75, 35.85], [-7.92, 6.07, 35.57], [-7.65, 4.37, 35.48], [-6.3, 5.45, 35.53], [-6.67, 4.62, 34.02], [-6.95, 6.32, 34.16], [-8.29, 5.23, 34.08], [-4.07, 5.85, 33.64], [-5.75, 3.73, 33.0], [-2.05, 10.88, 33.15], [-4.3, 3.01, 33.18]], "largest_force_eV_per_A": 0.07}, "run_times": ["structure search with the learned potential PET-MAD and D3 (280 atoms): 705 s on 16 vCPUs (AMD EPYC).", "r²SCAN+rVV10 potentials and edges of a bulk crystal in our DFT code (8 atoms): 6 s on 16 vCPUs (Intel Xeon).", "HSE06 band edges of a bulk crystal in our DFT code (8 atoms): 6 s on 16 vCPUs (AMD EPYC).", "r²SCAN+rVV10 relaxation of a slab in our DFT code, 3 runs (140 to 280 atoms): 151 to 3,263 s each on 16 vCPUs (Intel Xeon).", "r²SCAN+rVV10 single point of a slab in our DFT code, 2 runs (140 to 280 atoms): 140 to 407 s each on 60 vCPUs (AMD EPYC, Intel Xeon).", "r²SCAN+rVV10 single point of a slab in our DFT code (140 atoms): 141 s on 16 vCPUs (Intel Xeon)."]}